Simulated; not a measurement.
{"material": "P2/c YTaO₄(010) on Fm-3m CaF₂(111)", "family": "junctions of semiconductors and insulators", "design": {"substrate": "CaF2", "film": "YTaO4", "fit": 1}, "method": "One abrupt interface between two stoichiometric slabs in vacuum, at 0 K, with the film strained to the substrate. Indices are on the axes of each space group's standard setting. Each crystal was relaxed beforehand in r²SCAN+rVV10 in VASP. The learned potential PET-MAD ranked its faces and endings, and with D3 chose the arrangement, and but for magnetic metals and some other magnets set the film's thinning and inner displacements and each slab's far face, which DFT holds as they are. r²SCAN+rVV10 in our DFT code (PAW, 480 eV, dipole correction) relaxed up to 6 Å on each side of the interface, and the same atoms of each slab alone, for up to three pairs of endings. The values are those of the pair with the highest work of separation less the cost of its two cuts, which is the potential's less what the bare slabs gain in DFT. Band edges are those of the unstrained bulk crystals in HSE06, plus any spin–orbit shift from r²SCAN in VASP, lined up by the atoms' potentials in each slab's middle, and followed to the interface along any field there.", "check_against_measurements": {"summary": "The valence offsets were compared with published measurements on 103 pairs, whatever face was measured, and the conduction offsets on 40, many of them derived from measured gaps. They were 0.91 and 0.93 eV off (root mean square). Half of the valence offsets were within 0.38 eV, but 19 missed by over 1 eV, and the worst by 3.9 eV. Sorted afterwards, those with a face that is said to be made neutral by a partly filled plane, or with a warning of a field, did no better than predicting no change, and those with a gap of over 6 eV were about 1.2 eV off. The work and the dipole are unchecked. About a fifth of the library was added after this comparison: most of its magnets, ordered alloys and semimetals, every crystal of over 24 atoms, and those with Pr, Nd or a noble gas.", "properties": {"valence offset": {"bar": "missed, with a mean error in a change of 0.92 eV, against a bar of 0.35 and 1.76 for predicting no change", "least_change_taken_as_resolved": "0.95 eV"}, "conduction offset": {"bar": "missed, with a mean error in a change of 0.70 eV, against a bar of 0.35 and 1.42 for predicting no change", "least_change_taken_as_resolved": "0.95 eV"}}}, "known_limit": "Our DFT code often warns that a k-mesh, which is shifted off Γ, lacks the crystal's symmetry. For 107 bulk crystals with that warning, the HSE06 gaps were within 0.1 eV of VASP's. Its effect on the slabs is untested.", "warnings": ["Nothing tests how far the two crystals would react in time, or whether this interface could be grown. Other faces, endings or oxygen contents can give very different values."], "caution": "Some of these results are doubtful; see the notes after them.", "substrate": {"formula": "CaF2", "space_group": "Fm-3m", "lattice_lengths_A": [5.427, 5.427, 5.427], "face": "(111)", "cells_in_the_ending": 1, "outer_planes_before_relaxing": "F, Ca at 0.8 Å, F at 1.6 Å", "on_the_relaxed_bare_face": "each element's outermost atom lies at a depth of 0.0 Å for F and 0.8 Å for Ca", "hse06_gap_eV": 9.49, "r2scan_rvv10_gap_without_spin_orbit_coupling_eV": 7.94, "spin_orbit_coupling_included": false, "bare_ionisation_energy_eV": 9.66, "bare_electron_affinity_eV": 0.16}, "film": {"formula": "YTaO4", "space_group": "P2/c", "lattice_lengths_A": [5.108, 5.432, 5.293], "face": "(010)", "cells_in_the_ending": 1, "outer_planes_before_relaxing": "O₂, Y at 0.8 Å, Ta at 1.2 Å, O₂ at 1.9 Å", "on_the_relaxed_bare_face": "each element's outermost atom lies at a depth of 0.0 Å for O, 1.0 Å for Y and 1.2 Å for Ta", "note": "The lattice lengths are the unstrained crystal's, and the bare levels the strained film's.", "hse06_gap_eV": 5.63, "r2scan_rvv10_gap_without_spin_orbit_coupling_eV": 4.56, "spin_orbit_coupling_included": true, "bare_ionisation_energy_eV": 8.8, "bare_electron_affinity_eV": 3.16}, "fit": "2 cells of YTaO₄(010) on 4 of CaF₂(111), with [101] along [1-21], in 51.0 Å² and 168 atoms; the film is strained by −0.3% and −4.8% in the plane and +2.2% along its normal", "values": {"valence_offset_eV": 1.81, "conduction_offset_eV": -2.05, "work_of_separation_J_per_m2": 0.93, "shortest_distance_across_A": 2.25, "interface_dipole_eV": 0.95, "alignment": "straddling (type I), with the lower conduction edge in YTaO₄ and the higher valence edge in YTaO₄"}, "standard_errors": {}, "definitions": {"valence_offset_eV": "The film's valence edge less the substrate's.", "conduction_offset_eV": "The film's conduction edge less the substrate's.", "work_of_separation_J_per_m2": "The energy to part the interface into two relaxed slabs, with the film still strained.", "shortest_distance_across_A": "The shortest distance between an atom of the substrate and one of the film.", "interface_dipole_eV": "How far joining raises the film's levels against the substrate's, from where a common vacuum level puts them."}, "search": ["the learned potential PET-MAD, with D3's dispersion, relaxed 32 placings, and has a work of separation of 0.95 J/m² for this one", "CaF₂ ends, before relaxing and in one cell of its face, in F, Ca at 0.8 Å, F at 1.6 Å", "YTaO₄ ends, before relaxing and in one cell of its face, in O₂, Y at 0.8 Å, Ta at 1.2 Å, O₂ at 1.9 Å"], "other_endings": [], "bonding": "shortest distance across 2.25 Å (Y–F, the film's atom first); contacts within 1.17 times their covalent radii and 0.7 Å of both atoms' shortest: Y–F 5.9 per nm² at 2.25–2.41 Å, O–Ca 7.8 per nm² at 2.36–2.42 Å", "structure": {"cell_A": [[0.0, 6.647, 0.0], [-7.675, 0.0, 0.0], [0.0, 0.0, 53.76]], "symbols": "F Ca F F Ca F F Ca F F Ca F F Ca F F Ca F F Ca F F Ca F F Ca F F Ca F F Ca F F Ca F F Ca F F Ca F F Ca F F Ca F F Ca F F Ca F F Ca F F Ca F F Ca F F Ca F F Ca F F Ca F O O Y Ta O O O O Ta Y O O O O Y Ta O O O O Ta Y O O O O Y Ta O O O O Ta Y O O O O Y Ta O O O O Ta Y O O O O Y Ta O O O O Ta Y O O O O Y Ta O O O O Ta Y O O O O Y Ta O O O O Ta Y O O O O Y Ta O O O O Ta Y O O", "substrate_atoms": 72, "positions_from_the_learned_potential_A": [[-3.83, 0.0, 6.85], [-1.92, 1.11, 7.66], [-3.83, 2.22, 8.45], [-1.92, 1.11, 9.99], [-3.84, 2.21, 10.78], [-3.84, 6.64, 11.57], [-3.84, 2.22, 13.14], [-3.84, 0.0, 13.92], [-1.92, 1.11, 14.7], [-3.84, 0.0, 16.27], [-1.92, 1.11, 17.05], [-3.84, 2.22, 17.84], [-1.92, 1.12, 19.4], [-3.84, 2.23, 20.19], [-3.79, 0.02, 20.96], [-3.89, 2.16, 22.63], [-3.73, 6.63, 23.33], [-1.99, 1.18, 24.29], [-5.75, 3.33, 6.85], [-3.84, 4.43, 7.66], [-5.75, 5.54, 8.45], [-3.84, 4.43, 9.99], [-5.76, 5.54, 10.78], [-5.76, 3.32, 11.57], [-5.76, 5.54, 13.14], [-5.76, 3.32, 13.92], [-3.84, 4.43, 14.7], [-5.76, 3.32, 16.27], [-3.84, 4.43, 17.05], [-5.76, 5.54, 17.84], [-3.85, 4.43, 19.41], [-5.75, 5.56, 20.22], [-5.74, 3.38, 21.08], [-5.68, 5.86, 22.61], [-5.8, 3.14, 23.37], [-3.77, 4.54, 24.25], [-7.67, 0.0, 6.85], [-5.75, 1.11, 7.66], [-7.67, 2.22, 8.45], [-5.76, 1.11, 9.99], [-0.0, 2.21, 10.78], [-7.67, 6.64, 11.57], [-7.67, 2.22, 13.14], [0.0, 0.0, 13.92], [-5.76, 1.11, 14.7], [0.0, 0.0, 16.27], [-5.76, 1.11, 17.05], [-7.67, 2.22, 17.84], [-5.75, 1.13, 19.44], [-0.01, 2.21, 20.17], [-0.02, 6.58, 20.93], [-0.03, 2.07, 22.43], [-0.07, 6.57, 23.3], [-6.95, 1.52, 24.77], [-1.91, 3.33, 6.85], [-7.67, 4.43, 7.66], [-1.91, 5.54, 8.45], [-7.67, 4.43, 9.99], [-1.92, 5.54, 10.78], [-1.92, 3.32, 11.57], [-1.92, 5.54, 13.14], [-1.92, 3.32, 13.92], [-7.67, 4.43, 14.7], [-1.92, 3.32, 16.27], [-7.67, 4.43, 17.05], [-1.92, 5.54, 17.84], [-7.66, 4.4, 19.41], [-1.92, 5.52, 20.16], [-1.96, 3.32, 21.02], [-1.95, 5.54, 22.53], [-1.86, 3.33, 23.36], [-7.53, 4.38, 23.68], [-6.54, 4.46, 46.91], [-6.62, 1.64, 46.91], [-2.75, 3.05, 45.91], [-6.58, 3.05, 45.73], [-4.75, 3.04, 44.99], [-0.74, 3.06, 44.99], [-2.66, 4.76, 44.18], [-6.68, 4.66, 44.17], [-0.83, 4.71, 43.48], [-0.83, 1.39, 43.1], [-1.19, 3.38, 42.25], [-0.46, 6.04, 42.25], [-6.21, 4.38, 41.33], [-6.94, 1.72, 41.34], [-2.75, 3.05, 40.48], [-6.58, 3.05, 40.08], [-4.75, 3.0, 39.36], [-0.74, 3.1, 39.36], [-2.66, 4.76, 38.66], [-6.67, 4.66, 38.66], [-0.83, 4.71, 37.93], [-0.83, 1.39, 37.54], [-1.19, 3.38, 36.68], [-0.46, 6.04, 36.68], [-6.21, 4.38, 35.78], [-6.94, 1.72, 35.79], [-2.75, 3.05, 34.93], [-6.58, 3.05, 34.53], [-4.75, 3.0, 33.81], [-0.74, 3.1, 33.81], [-2.66, 4.76, 33.11], [-6.67, 4.66, 33.1], [-0.83, 4.71, 32.38], [-0.83, 1.39, 31.99], [-1.19, 3.38, 31.13], [-0.46, 6.04, 31.13], [-6.21, 4.38, 30.2], [-6.94, 1.72, 30.24], [-2.74, 3.05, 29.37], [-6.57, 3.03, 28.98], [-4.74, 2.97, 28.29], [-0.73, 3.09, 28.3], [-2.68, 4.73, 27.59], [-6.63, 4.63, 27.43], [-0.84, 4.7, 26.84], [-0.82, 1.38, 26.39], [-1.32, 3.37, 25.67], [-0.69, 6.01, 25.58], [-2.7, 1.14, 46.91], [-2.79, 4.97, 46.91], [-6.58, 6.38, 45.91], [-2.74, 6.37, 45.73], [-0.91, 6.36, 44.99], [-4.58, 6.38, 44.99], [-6.49, 1.44, 44.18], [-2.84, 1.34, 44.17], [-4.67, 1.39, 43.48], [-4.66, 4.71, 43.1], [-5.03, 0.06, 42.25], [-4.3, 2.72, 42.25], [-2.38, 1.06, 41.33], [-3.11, 5.05, 41.34], [-6.58, 6.37, 40.48], [-2.74, 6.37, 40.08], [-0.91, 6.33, 39.36], [-4.58, 6.42, 39.36], [-6.5, 1.44, 38.66], [-2.83, 1.34, 38.66], [-4.66, 1.39, 37.93], [-4.66, 4.71, 37.54], [-5.03, 0.06, 36.68], [-4.3, 2.72, 36.68], [-2.38, 1.06, 35.78], [-3.11, 5.05, 35.79], [-6.58, 6.37, 34.93], [-2.74, 6.37, 34.53], [-0.91, 6.33, 33.81], [-4.58, 6.42, 33.81], [-6.5, 1.44, 33.11], [-2.83, 1.34, 33.1], [-4.66, 1.39, 32.38], [-4.66, 4.71, 31.99], [-5.03, 0.06, 31.13], [-4.3, 2.72, 31.13], [-2.36, 1.06, 30.22], [-3.12, 5.05, 30.24], [-6.6, 6.38, 29.36], [-2.77, 6.38, 28.99], [-0.93, 6.3, 28.29], [-4.6, 6.4, 28.29], [-6.52, 1.35, 27.56], [-2.85, 1.35, 27.48], [-4.71, 1.36, 26.8], [-4.57, 4.68, 26.47], [-4.65, 6.65, 25.54], [-4.81, 2.73, 25.58]], "relaxed_positions_A": [[-3.83, 0.0, 6.85], [-1.92, 1.11, 7.66], [-3.83, 2.22, 8.45], [-1.92, 1.11, 9.99], [-3.84, 2.21, 10.78], [-3.84, 6.64, 11.57], [-3.84, 2.22, 13.14], [-3.84, 0.0, 13.92], [-1.92, 1.11, 14.7], [-3.84, 0.0, 16.27], [-1.92, 1.11, 17.05], [-3.84, 2.22, 17.84], [-1.92, 1.13, 19.38], [-3.84, 2.22, 20.19], [-3.77, 0.01, 20.93], [-3.87, 2.15, 22.6], [-3.72, 6.63, 23.31], [-1.99, 1.18, 24.27], [-5.75, 3.33, 6.85], [-3.84, 4.43, 7.66], [-5.75, 5.54, 8.45], [-3.84, 4.43, 9.99], [-5.76, 5.54, 10.78], [-5.76, 3.32, 11.57], [-5.76, 5.54, 13.14], [-5.76, 3.32, 13.92], [-3.84, 4.43, 14.7], [-5.76, 3.32, 16.27], [-3.84, 4.43, 17.05], [-5.76, 5.54, 17.84], [-3.86, 4.42, 19.4], [-5.75, 5.57, 20.22], [-5.73, 3.39, 21.08], [-5.7, 6.05, 22.56], [-5.8, 3.06, 23.37], [-3.81, 4.52, 24.19], [-7.67, 0.0, 6.85], [-5.75, 1.11, 7.66], [-7.67, 2.22, 8.45], [-5.76, 1.11, 9.99], [-0.0, 2.21, 10.78], [-7.67, 6.64, 11.57], [-7.67, 2.22, 13.14], [0.0, 0.0, 13.92], [-5.76, 1.11, 14.7], [0.0, 0.0, 16.27], [-5.76, 1.11, 17.05], [-7.67, 2.22, 17.84], [-5.75, 1.14, 19.43], [-0.01, 2.21, 20.16], [-0.04, 6.58, 20.9], [-0.04, 2.06, 22.41], [-0.08, 6.57, 23.28], [-6.95, 1.5, 24.75], [-1.91, 3.33, 6.85], [-7.67, 4.43, 7.66], [-1.91, 5.54, 8.45], [-7.67, 4.43, 9.99], [-1.92, 5.54, 10.78], [-1.92, 3.32, 11.57], [-1.92, 5.54, 13.14], [-1.92, 3.32, 13.92], [-7.67, 4.43, 14.7], [-1.92, 3.32, 16.27], [-7.67, 4.43, 17.05], [-1.92, 5.54, 17.84], [-7.66, 4.4, 19.4], [-1.92, 5.52, 20.15], [-1.95, 3.32, 20.99], [-1.95, 5.53, 22.52], [-1.85, 3.33, 23.33], [-7.48, 4.38, 23.6], [-6.54, 4.45, 46.88], [-6.63, 1.64, 46.89], [-2.75, 3.05, 45.89], [-6.59, 3.04, 45.71], [-4.76, 3.03, 44.96], [-0.74, 3.05, 44.96], [-2.66, 4.76, 44.16], [-6.68, 4.65, 44.15], [-0.83, 4.71, 43.46], [-0.83, 1.38, 43.08], [-1.2, 3.37, 42.23], [-0.46, 6.04, 42.23], [-6.22, 4.37, 41.31], [-6.95, 1.72, 41.32], [-2.75, 3.04, 40.46], [-6.58, 3.04, 40.06], [-4.75, 3.0, 39.34], [-0.74, 3.1, 39.34], [-2.66, 4.76, 38.64], [-6.67, 4.66, 38.63], [-0.83, 4.71, 37.91], [-0.83, 1.38, 37.52], [-1.19, 3.38, 36.66], [-0.46, 6.03, 36.66], [-6.22, 4.37, 35.76], [-6.95, 1.72, 35.76], [-2.75, 3.04, 34.9], [-6.58, 3.04, 34.51], [-4.75, 3.0, 33.79], [-0.74, 3.1, 33.79], [-2.66, 4.76, 33.08], [-6.67, 4.66, 33.08], [-0.83, 4.71, 32.36], [-0.83, 1.38, 31.97], [-1.19, 3.38, 31.11], [-0.46, 6.03, 31.11], [-6.21, 4.37, 30.17], [-6.94, 1.71, 30.21], [-2.74, 3.05, 29.35], [-6.57, 3.02, 28.95], [-4.74, 2.96, 28.26], [-0.73, 3.08, 28.27], [-2.69, 4.73, 27.55], [-6.63, 4.62, 27.4], [-0.84, 4.69, 26.81], [-0.82, 1.37, 26.37], [-1.28, 3.36, 25.62], [-0.72, 6.0, 25.55], [-2.71, 1.13, 46.88], [-2.79, 4.96, 46.89], [-6.59, 6.37, 45.89], [-2.75, 6.37, 45.71], [-0.92, 6.36, 44.96], [-4.58, 6.38, 44.96], [-6.5, 1.44, 44.16], [-2.84, 1.33, 44.15], [-4.67, 1.38, 43.46], [-4.67, 4.71, 43.08], [-5.03, 0.05, 42.23], [-4.3, 2.72, 42.23], [-2.38, 1.05, 41.31], [-3.11, 5.04, 41.32], [-6.59, 6.37, 40.46], [-2.75, 6.37, 40.06], [-0.92, 6.32, 39.34], [-4.58, 6.42, 39.34], [-6.5, 1.43, 38.64], [-2.84, 1.33, 38.63], [-4.67, 1.38, 37.91], [-4.67, 4.71, 37.52], [-5.03, 0.05, 36.66], [-4.3, 2.71, 36.66], [-2.38, 1.05, 35.76], [-3.11, 5.04, 35.76], [-6.59, 6.37, 34.9], [-2.75, 6.37, 34.51], [-0.92, 6.32, 33.79], [-4.58, 6.42, 33.79], [-6.5, 1.43, 33.08], [-2.84, 1.33, 33.08], [-4.67, 1.38, 32.36], [-4.67, 4.71, 31.97], [-5.03, 0.05, 31.11], [-4.3, 2.71, 31.11], [-2.37, 1.06, 30.19], [-3.11, 5.05, 30.21], [-6.6, 6.37, 29.35], [-2.76, 6.37, 28.96], [-0.92, 6.29, 28.26], [-4.6, 6.39, 28.26], [-6.52, 1.34, 27.54], [-2.85, 1.35, 27.46], [-4.7, 1.35, 26.78], [-4.58, 4.67, 26.44], [-4.63, 6.64, 25.52], [-4.82, 2.72, 25.56]], "largest_force_eV_per_A": 0.069}, "notes_on_the_results": {"warnings": ["In the slab of YTaO₄, the elements' potentials have shifted from the bulk's by amounts that differ by 0.32 eV, and their mean places its edges.", "The joined cell has rearranged, moving an atom of F in CaF₂ by 1.4 Å, and another search could end elsewhere."]}, "run_times": ["structure search with the learned potential PET-MAD and D3 (168 atoms): 334 s on 16 vCPUs (AMD EPYC).", "r²SCAN+rVV10 potentials and edges of a bulk crystal in our DFT code, 2 runs (3 to 12 atoms): 4 to 9 s each on 16 vCPUs (AMD EPYC, Intel Xeon).", "HSE06 band edges of a bulk crystal in our DFT code, 2 runs (3 to 12 atoms): 5 to 12 s each on 16 vCPUs (AMD EPYC, Intel Xeon).", "r²SCAN+rVV10 relaxation of a slab in our DFT code, 3 runs (72 to 168 atoms): 46 to 663 s each on 16 vCPUs (AMD EPYC).", "r²SCAN+rVV10 single point of a slab in our DFT code, 3 runs (72 to 168 atoms): 51 to 242 s each on 16 vCPUs (AMD EPYC, Intel Xeon)."]}